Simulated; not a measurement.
{"formula": "Ba2InAsS5", "space_group": "Cmc2_1", "property": "band gap", "method": {"name": "HSE06, without phonons or spin–orbit coupling, but for the values that name the coupling", "program": "dft", "known_error": "In our tests on 150 semiconductors to which it gave 1 to 4 eV, HSE06 missed the measured gap by 0.3 eV on average, and was up to about 1 eV too narrow in ionic ones."}, "notes": ["HSE06's band edges were sought on its k-mesh, at points where the ground state's bands lie at or near their edges, and where its own levels pointed to a narrower gap. So a place that symmetry doesn't fix is usually taken from those bands, and is only rough.", "Coordinates of k are in the reciprocal axes of the conventional cell."], "values": {"band_gap_eV": 1.97, "gap_type": "indirect", "valence_top_at": "near k = (0.29, 0.95, 0)", "conduction_bottom_at": "zone-boundary point k = (0, 1, 0)", "least_direct_gap_eV": 2.57, "least_direct_gap_at": "Γ", "band_gap_with_spin_orbit_eV": 1.96}, "structure": {"cell": {"a": 4.073, "b": 18.028, "c": 12.615}, "sites": [["Ba", "4a", 0, 0.114, 0], ["Ba", "4a", 0, 0.1327, 0.3904], ["As", "4a", 0, 0.2243, 0.6716], ["In", "4a", 0, 0.4357, 0.2366], ["S", "4a", 0, 0.0431, 0.6294], ["S", "4a", 0, 0.2836, 0.0458], ["S", "4a", 0, 0.3082, 0.3194], ["S", "4a", 0, 0.3475, 0.6921], ["S", "4a", 0, 0.4974, 0.905]], "relaxed_in": "r²SCAN+rVV10", "starting_structure": "a guess, made by putting other elements into a known structure and scaling its cell"}, "ground_state": {"method": "r²SCAN+rVV10", "program": "dft", "energy_above_hull_meV_per_atom": 50, "band_gap_eV": 1.53, "magnetic_order": "none"}, "notes_on_the_results": {"notes": ["The gap with spin–orbit coupling is HSE06's, less the 0.01 eV that the coupling takes from the gap in r²SCAN on this structure."]}, "run_times": {"this_property": ["HSE06 single point with band energies (18 atoms, 20 k-points, bands at 4 k-points): 54 s on 16 vCPUs (AMD EPYC).", "r²SCAN single point, 2 runs (18 atoms): 19 s (20 k-points) and 60 s (80 k-points) on 4 vCPUs (AMD EPYC).", "r²SCAN single point with band energies, 3 runs (18 atoms, 20 k-points): from 11 s (bands at 27 k-points) to 22 s (bands at 35 k-points) on 16 vCPUs (AMD EPYC), summing to 52 s.", "r²SCAN single point with band energies (18 atoms, 20 k-points, bands at 10 k-points): 36 s on 4 vCPUs (AMD EPYC).", "r²SCAN+SOC single point with band energies (18 atoms, 20 k-points, with a search for the band edges over many further k-points): 1.9 min on 16 vCPUs (AMD EPYC).", "Together these used 66 vCPU-minutes.", "Of these, the runs added for a study of the band edges with spin–orbit coupling (methods run: r²SCAN, r²SCAN+SOC) used 52 vCPU-minutes.", "A calculation may also rest on runs that weren't added for it."]}}